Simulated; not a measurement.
{"property": "nucleation of a metal on a surface: a small cluster, flat against heaped", "metal": "Cu", "atoms": 6, "substrate": "Pt(111)", "series": ["Cu clusters on Pt(111), by the number of atoms", "Clusters of 6 atoms on Pt(111), by the metal", "Clusters of 6 Cu atoms, by the substrate"], "slab": "The slab was cut from the bulk crystal, and its lowest 32 atoms are held. Its cell has 64 atoms.", "method": "Plane-wave PAW DFT, with a dipole correction, a 3×3 k-mesh and 0.15 eV of Gaussian smearing, from which the energies are extrapolated to none. r²SCAN+rVV10 (cutoff 570 eV) chose the structures. RPBE (420 eV) and PBEsol (420 eV) relaxed those again wherever they give a value, with no wider search. Each of these has its own lattice constant. In the DFT code each final energy had a search for lower electronic states with collinear spins, which doesn't try every magnetic order. There is no spin–orbit, zero-point or thermal term, and no vibrations were calculated. The free atom is in each method's lowest state, which needn't be the real atom's.", "search": "The learned potentials PET-MAD-S v1.6.0 and PET-OMat-S v1.0.0 (with D3) relaxed 200 random, grown and altered starts, and any that split or came within 4.3 Å of its periodic image was dropped. r²SCAN+rVV10 at 450 eV on a 2×2 k-mesh shifted off Γ began to relax 21 of their low structures, and went on with 8, of which 3 had the full settings. A potential also chose some of the relaxations' steps, but every structure here ends on DFT's own forces (at most 0.06 eV/Å, or 0.08 in the other relaxed methods).", "definitions": "A cluster is heaped if an atom sits on top of others, or stands over 1.2 Å above one and clearly further from the slab, so an upright one counts. Any other is called flat, and can be tilted, puckered or even three-dimensional. Either may be a saddle. One under which a bond of the slab has parted counts apart, as reacted. Reactions, alloying and defects weren't searched for. But for their difference, the energies are of the lower of flat and heaped, and a positive binding is a gain.", "known_errors": "This method missed our own marks against measurements. In r²SCAN+rVV10, dimers' binding on metals had a median error of 47% (0.09 eV; always guessing the measured median gives 34%), too strong in 6 of 14, with the right sign in 10 of 11 changes over 0.1 eV. Lone atoms' binding, nearly all on metals, had a median error of 26% (0.53 eV; always guessing the measured median gives 15%), too strong in 21 of 26, with the right sign in 48 of 62 changes over 0.1 eV. Whether the flat cluster of six is the lower gave the observed wetting in 50 of 59 pairs, and wrongly said 'wets' in 9 and 'does not wet' in 0, while guessing that metals alone are wetted gets 50. No nitride, silica or passivated face was among these. A search of twice the effort from another seed, on 25 random pairs of this sort, ended over 0.1 eV lower for 8 of 129 structures and as much higher for 1 (by at most 1.2 eV, or 11% of that one's binding against free atoms). It found 6 forms that the first hadn't, and missed 3. With a denser mesh (and a metal one layer thicker) or a wider sheet, the binding per atom of 12 clusters of four against free atoms moved by at most 0.09 eV (2%). Heaped less flat moved by at most 0.11 eV (10% of its mean size), but for one case whose new search missed the lowest heap, by 2.0 eV.", "doubts": ["Some of these results are doubtful; see the notes after them."], "energies_eV": {"heaped less flat, for the whole cluster (positive if flat is lower)": {"r²SCAN+rVV10": 0.88, "RPBE": 0.6, "PBEsol": 0.82}, "binding per atom, against lone adatoms": {"r²SCAN+rVV10": 0.25, "RPBE": 0.17, "PBEsol": 0.29}, "binding of the last atom, against a lone adatom": {"r²SCAN+rVV10": 0.37, "RPBE": 0.26, "PBEsol": 0.41}, "energy per atom over the bulk metal": {"r²SCAN+rVV10": 0.15, "RPBE": 0.08, "PBEsol": 0.19}, "binding per atom, against free atoms": {"r²SCAN+rVV10": 3.98, "RPBE": 2.96, "PBEsol": 3.88}, "binding against two clusters, of 4 and 2 atoms": {"r²SCAN+rVV10": 0.67, "RPBE": 0.48, "PBEsol": 0.7}, "binding against two clusters, of 3 and 3 atoms": {"r²SCAN+rVV10": 0.59, "RPBE": 0.4, "PBEsol": 0.62}}, "agreement_on_the_sign": {"heaped less flat, for the whole cluster (positive if flat is lower)": "all 3 methods agree", "binding per atom, against lone adatoms": "all 3 methods agree"}, "structures_in_r²SCAN+rVV10": {"surface_cell_ang": [[11.1, 0.0], [5.55, 9.62]], "flat": {"shape": "planar", "raised_atoms": 0, "distances_between_neighbours_ang": [2.5, 2.5, 2.5, 2.56, 2.56, 2.56, 2.56, 2.56, 2.56], "each_atom's_nearest_in_the_slab_ang": ["Pt 2.54, Pt 2.58, Pt 2.58", "Pt 2.54, Pt 2.58, Pt 2.58", "Pt 2.54, Pt 2.58, Pt 2.58", "Pt 2.47, Pt 2.47, Pt 2.61", "Pt 2.47, Pt 2.47, Pt 2.61", "Pt 2.47, Pt 2.47, Pt 2.61"], "heights_over_the_clean_slab's_highest_atom_but_H_ang": [1.94, 1.94, 1.94, 1.94, 1.94, 1.94], "largest_move_of_a_slab_atom_but_H_ang": 0.15, "bader_charge_e": 1.35, "atoms'_Hirshfeld_moments_muB": [0.0, 0.0, 0.0, 0.0, 0.0, 0.0], "moment_of_the_cell_muB": 0.0, "work_function_eV": 4.63, "binding_within_the_cluster_lifted_off_and_frozen_eV": 11.41, "binding_of_that_frozen_cluster_to_the_slab_eV": 12.49, "distance_to_its_periodic_image_ang": 6.0, "atoms_from_its_middle_ang": ["Cu -1.25 0.72 0.00", "Cu 1.25 0.72 0.00", "Cu 0.00 -1.44 0.00", "Cu -2.56 -1.48 0.00", "Cu 2.56 -1.48 0.00", "Cu 0.00 2.95 0.00"], "nearest_slab_atoms_ang": ["Pt 1.37 -2.50 -1.92", "Pt -1.48 2.44 -1.92", "Pt 1.48 2.44 -1.92", "Pt 2.85 0.06 -1.92", "Pt -1.37 -2.50 -1.92", "Pt -2.85 0.06 -1.92", "Pt 0.00 0.00 -2.10", "Pt -4.18 -2.41 -1.83", "Pt 0.00 4.82 -1.83", "Pt 4.18 -2.41 -1.83"]}, "heaped": {"shape": "three-dimensional", "raised_atoms": 1, "distances_between_neighbours_ang": [2.31, 2.36, 2.38, 2.51, 2.52, 2.55, 2.55, 2.55, 2.56, 2.57], "each_atom's_nearest_in_the_slab_ang": ["Pt 2.49, Pt 2.50, Pt 2.62", "Pt 2.55, Pt 2.55, Pt 2.58", "Pt 2.53, Pt 2.54, Pt 2.59", "Pt 2.49, Pt 2.50, Pt 2.63", "Pt 2.55, Pt 2.55, Pt 2.57", "Pt 3.92"], "heights_over_the_clean_slab's_highest_atom_but_H_ang": [1.95, 1.95, 1.9, 1.95, 1.94, 3.75], "largest_move_of_a_slab_atom_but_H_ang": 0.16, "bader_charge_e": 1.22, "atoms'_Hirshfeld_moments_muB": [0.0, 0.0, 0.0, 0.0, 0.0, 0.0], "moment_of_the_cell_muB": 0.0, "work_function_eV": 4.47, "binding_within_the_cluster_lifted_off_and_frozen_eV": 11.16, "binding_of_that_frozen_cluster_to_the_slab_eV": 11.86, "distance_to_its_periodic_image_ang": 6.0, "atoms_from_its_middle_ang": ["Cu 2.09 -1.75 -0.29", "Cu -0.43 -1.72 -0.29", "Cu 0.86 0.49 -0.34", "Cu -0.47 2.66 -0.29", "Cu -1.71 0.48 -0.30", "Cu -0.34 -0.17 1.51"], "nearest_slab_atoms_ang": ["Pt 2.37 -0.23 -2.24", "Pt 0.99 2.16 -2.24", "Pt 0.87 -2.78 -2.21", "Pt -1.97 2.14 -2.22", "Pt -0.50 -0.29 -2.40", "Pt -3.31 -0.30 -2.15", "Pt -1.91 -2.72 -2.15", "Pt 3.68 -2.70 -2.13", "Pt -0.49 4.53 -2.13"]}}, "lone_adatom": {"binding_against_the_free_atom_eV": {"r²SCAN+rVV10": 3.73, "RPBE": 2.79, "PBEsol": 3.6}, "in_r²SCAN+rVV10": {"each_atom's_nearest_in_the_slab_ang": ["Pt 2.46, Pt 2.47, Pt 2.47"], "heights_over_the_clean_slab's_highest_atom_but_H_ang": [1.83], "largest_move_of_a_slab_atom_but_H_ang": 0.08, "bader_charge_e": 0.39, "atoms'_Hirshfeld_moments_muB": [0.0], "moment_of_the_cell_muB": 0.0, "work_function_eV": 5.26}}, "free_atom's_unpaired_electrons": {"r²SCAN+rVV10": 1.0, "RPBE": 1.0, "PBEsol": 1.0}, "bulk_metal_cohesive_energy_eV": {"r²SCAN+rVV10": 4.14, "RPBE": 3.04, "PBEsol": 4.08}, "clean_slab_in_r²SCAN+rVV10": {"work_function_eV": 5.83}, "other_runs": "Those of the lone adatom, the clean slab and the other references are in this pair's record of two atoms, and each smaller cluster's in its own.", "notes_on_the_results": {"doubts": ["The program questioned the state or energy of the lone adatom in r²SCAN+rVV10 (unconfirmed_nonmagnetic_state), the flat cluster of 5 in r²SCAN+rVV10 (unconfirmed_nonmagnetic_state), the heaped cluster of 5 in r²SCAN+rVV10 (unconfirmed_nonmagnetic_state), the flat cluster in r²SCAN+rVV10 (unconfirmed_nonmagnetic_state), the heaped cluster in r²SCAN+rVV10 (unconfirmed_nonmagnetic_state) and the clean slab in r²SCAN+rVV10 (unconfirmed_nonmagnetic_state)."]}, "run_times": ["search for a cluster's structures on the learned potential PET-MAD-S v1.6.0 (70 atoms): 287 s on 8 vCPUs (Intel Xeon).", "search for a cluster's structures on the learned potential PET-OMat-S v1.0.0 (70 atoms): 243 s on 8 vCPUs (AMD EPYC).", "r²SCAN+rVV10 points of a first look at a cluster (first steps chosen on PET-MAD-S v1.6.0, corrected to them), in the DFT code, 10 runs (70 atoms): 75 to 108 s each on 8 vCPUs (AMD EPYC).", "r²SCAN+rVV10 points of a first look at a cluster (first steps chosen on PET-OMat-S v1.0.0, corrected to them), in the DFT code, 11 runs (70 atoms): 71 to 100 s each on 8 vCPUs (AMD EPYC).", "r²SCAN+rVV10 points that relax a cluster (first steps chosen on PET-OMat-S v1.0.0, corrected to them), in the DFT code, 4 runs (70 atoms): 42 to 60 s each on 8 vCPUs (AMD EPYC).", "r²SCAN+rVV10 points that relax a cluster, with the search for lower states (first steps chosen on PET-OMat-S v1.0.0, corrected to them), in the DFT code (70 atoms): 1,780 s on 16 vCPUs (AMD EPYC).", "r²SCAN+rVV10 points that relax a cluster, with the search for lower states (first steps chosen on PET-MAD-S v1.6.0, corrected to them), in the DFT code, 2 runs (70 atoms): 1,308 to 1,448 s each on 16 vCPUs (AMD EPYC).", "RPBE points that relax a cluster, with the search for lower states (first steps chosen on PET-OMat-S v1.0.0, corrected to them), in the DFT code (70 atoms): 248 s on 16 vCPUs (AMD EPYC).", "PBEsol points that relax a cluster, with the search for lower states (first steps chosen on PET-OMat-S v1.0.0, corrected to them), in the DFT code (70 atoms): 242 s on 16 vCPUs (AMD EPYC).", "r²SCAN+rVV10 single points of a cluster lifted off its slab, with the search for lower states, in the DFT code, 2 runs (6 atoms): 72 to 98 s each on 8 vCPUs (AMD EPYC).", "RPBE points that relax a cluster, with the search for lower states (first steps chosen on PET-MAD-S v1.6.0, corrected to them), in the DFT code (70 atoms): 287 s on 16 vCPUs (AMD EPYC).", "PBEsol points that relax a cluster, with the search for lower states (first steps chosen on PET-MAD-S v1.6.0, corrected to them), in the DFT code (70 atoms): 283 s on 16 vCPUs (AMD EPYC)."]}